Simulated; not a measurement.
{"series": "Wet etching by HO₂⁻, keeping its O–O bond, with 3 further water molecules: M(OH)₃–OM(OH)₃", "what_changes": "the element M", "about": "These values are gathered from the members' own records, and the series may have further members that aren't given here. A pair of members is compared in the methods that have both. The methods disagree on it if two put it in opposite orders, each by more than any stated margin, and it's otherwise too close to tell if one is within that margin. Signs are counted likewise. A percentage is null where the mean size is within the margin. Agreement between methods doesn't show that they're right.", "quantities": [{"quantity": "the free-energy barrier at 25 °C, in kJ/mol, as the largest rise from the separate reactants, their complex or an intermediate", "methods_and_checks": ["Each cluster is a free molecule, whose name gives the bond that breaks after a dash, or as atoms 1 and 2 of its SMILES, and one step's rate isn't a film's etch rate. The functionals' values are def2-TZVPD single points by PySCF 2.15.1, in SMD water unless another continuum is named, on B3LYP-D4's structures, which a learned potential proposed, and with B3LYP-D4's vibrations. Any CCSD(T) is Psi4 1.11's DLPNO, with MP2's correction to the basis limit and ωB97M-V's solvation. The separate reactants are the cluster alone, and the etchant with its waters, each at 1 mol/L but for water, which is pure. Every method's barrier is along the path whose top is the lowest found by ωB97M-V, though it may start from a minimum beside that path, and every method's highest free energy is on that same path, which needn't be the lowest by the other methods. These calculations missed their check against measurements. ωB97M-V's barriers are 13 kJ/mol (17%) off on average for molecules in water, and order 49 of 53 clearly different pairs rightly, but its differences are about as far off as the measured ones are large. Against films' etch rates it's 27 kJ/mol (30%) off for Si, Ge and their compounds, and 44 (54%) too low for metals' oxides. It orders only 24 of 35 clear pairs of films rightly, and wrongly makes nitride faster than silica in dilute HF, and Ge slower than Si in H₂O₂.", {"for": ["Sn(OH)₃–OSn(OH)₃", "Ti(OH)₃–OTi(OH)₃", "Zr(OH)₃–OZr(OH)₃", "Hf(OH)₃–OHf(OH)₃"], "about": "A metal starts with at most four neighbours here, fewer than it has in many solids, and so may react far more easily than its film. Its levels include its uptake of water, which is taken to be fast, so they aren't like for like with a nonmetal's. It can take up only the case's own few waters, which it shares with any second metal, so it may still have too few."}], "members": [{"member": "Si(OH)₃–OSi(OH)₃", "note": "Associative.", "ωB97M-V": 58.7, "PBE0-D3(BJ)": 64.6, "r²SCAN-D4": 59.2, "LC-ωPBE-D3(BJ)": 63.1, "ωB97M-V in C-PCM": 58.4}, {"member": "Ge(OH)₃–OGe(OH)₃", "note": "Associative.", "ωB97M-V": 46.1, "PBE0-D3(BJ)": 37.0, "r²SCAN-D4": 38.0, "LC-ωPBE-D3(BJ)": 43.4, "ωB97M-V in C-PCM": 48.3}, {"member": "Sn(OH)₃–OSn(OH)₃", "note": "Binding first. Its record lists a doubt.", "ωB97M-V": 44.7, "PBE0-D3(BJ)": 39.9, "r²SCAN-D4": 43.7, "LC-ωPBE-D3(BJ)": 45.0, "ωB97M-V in C-PCM": 47.3}, {"member": "Ti(OH)₃–OTi(OH)₃", "note": "Binding first.", "ωB97M-V": 33.6, "PBE0-D3(BJ)": 51.7, "r²SCAN-D4": 44.0, "LC-ωPBE-D3(BJ)": 35.4, "ωB97M-V in C-PCM": 36.3}, {"member": "Zr(OH)₃–OZr(OH)₃", "note": "Binding first.", "ωB97M-V": 42.8, "PBE0-D3(BJ)": 42.3, "r²SCAN-D4": 37.2, "LC-ωPBE-D3(BJ)": 40.7, "ωB97M-V in C-PCM": 43.4}, {"member": "Hf(OH)₃–OHf(OH)₃", "note": "Binding first.", "ωB97M-V": 47.3, "PBE0-D3(BJ)": 36.7, "r²SCAN-D4": 40.8, "LC-ωPBE-D3(BJ)": 44.7, "ωB97M-V in C-PCM": 48.0}], "agreement": {"margin": 4.0, "all methods": {"on_each_member's_sign": {"agree": 6, "disagree": 0}, "on_each_pair's_order": {"agree": 5, "disagree": 6, "too_close_to_tell": 4}}, "PBE0-D3(BJ) against ωB97M-V": {"on_each_member's_sign": {"agree": 6, "disagree": 0}, "on_each_pair's_order": {"agree": 5, "disagree": 5, "too_close_to_tell": 5}, "mean_difference": -0.167, "mean_absolute_difference_as_percent_of_the_mean_size": 17.9, "mean_absolute_difference_in_changes_between_members_as_percent_of_their_mean_size": 137.3}, "r²SCAN-D4 against ωB97M-V": {"on_each_member's_sign": {"agree": 6, "disagree": 0}, "on_each_pair's_order": {"agree": 5, "disagree": 2, "too_close_to_tell": 8}, "mean_difference": -1.72, "mean_absolute_difference_as_percent_of_the_mean_size": 11.7, "mean_absolute_difference_in_changes_between_members_as_percent_of_their_mean_size": 84.1}, "LC-ωPBE-D3(BJ) against ωB97M-V": {"on_each_member's_sign": {"agree": 6, "disagree": 0}, "on_each_pair's_order": {"agree": 9, "disagree": 0, "too_close_to_tell": 6}, "mean_difference": -0.15, "mean_absolute_difference_as_percent_of_the_mean_size": 5.1, "mean_absolute_difference_in_changes_between_members_as_percent_of_their_mean_size": 36.4}, "ωB97M-V in C-PCM against ωB97M-V": {"on_each_member's_sign": {"agree": 6, "disagree": 0}, "on_each_pair's_order": {"agree": 10, "disagree": 0, "too_close_to_tell": 5}, "mean_difference": 1.42, "mean_absolute_difference_as_percent_of_the_mean_size": 3.3, "mean_absolute_difference_in_changes_between_members_as_percent_of_their_mean_size": 16.0}}}, {"quantity": "the path's highest free energy above the separate reactants at 25 °C, in kJ/mol", "methods_and_checks": ["Each cluster is a free molecule, whose name gives the bond that breaks after a dash, or as atoms 1 and 2 of its SMILES, and one step's rate isn't a film's etch rate. The functionals' values are def2-TZVPD single points by PySCF 2.15.1, in SMD water unless another continuum is named, on B3LYP-D4's structures, which a learned potential proposed, and with B3LYP-D4's vibrations. Any CCSD(T) is Psi4 1.11's DLPNO, with MP2's correction to the basis limit and ωB97M-V's solvation. The separate reactants are the cluster alone, and the etchant with its waters, each at 1 mol/L but for water, which is pure. Every method's barrier is along the path whose top is the lowest found by ωB97M-V, though it may start from a minimum beside that path, and every method's highest free energy is on that same path, which needn't be the lowest by the other methods. These calculations missed their check against measurements. ωB97M-V's barriers are 13 kJ/mol (17%) off on average for molecules in water, and order 49 of 53 clearly different pairs rightly, but its differences are about as far off as the measured ones are large. Against films' etch rates it's 27 kJ/mol (30%) off for Si, Ge and their compounds, and 44 (54%) too low for metals' oxides. It orders only 24 of 35 clear pairs of films rightly, and wrongly makes nitride faster than silica in dilute HF, and Ge slower than Si in H₂O₂.", {"for": ["Sn(OH)₃–OSn(OH)₃", "Ti(OH)₃–OTi(OH)₃", "Zr(OH)₃–OZr(OH)₃", "Hf(OH)₃–OHf(OH)₃"], "about": "A metal starts with at most four neighbours here, fewer than it has in many solids, and so may react far more easily than its film. Its levels include its uptake of water, which is taken to be fast, so they aren't like for like with a nonmetal's. It can take up only the case's own few waters, which it shares with any second metal, so it may still have too few."}], "members": [{"member": "Si(OH)₃–OSi(OH)₃", "ωB97M-V": 48.6, "PBE0-D3(BJ)": 45.8, "r²SCAN-D4": 38.1, "LC-ωPBE-D3(BJ)": 56.9, "ωB97M-V in C-PCM": 40.0}, {"member": "Ge(OH)₃–OGe(OH)₃", "ωB97M-V": 26.6, "PBE0-D3(BJ)": 23.4, "r²SCAN-D4": 10.9, "LC-ωPBE-D3(BJ)": 35.1, "ωB97M-V in C-PCM": 10.2}, {"member": "Sn(OH)₃–OSn(OH)₃", "ωB97M-V": -89.8, "PBE0-D3(BJ)": -73.2, "r²SCAN-D4": -102.4, "LC-ωPBE-D3(BJ)": -80.6, "ωB97M-V in C-PCM": -110.2}, {"member": "Ti(OH)₃–OTi(OH)₃", "ωB97M-V": -16.0, "PBE0-D3(BJ)": -7.0, "r²SCAN-D4": -22.0, "LC-ωPBE-D3(BJ)": -6.9, "ωB97M-V in C-PCM": -32.1}, {"member": "Zr(OH)₃–OZr(OH)₃", "ωB97M-V": -68.5, "PBE0-D3(BJ)": -40.3, "r²SCAN-D4": -64.2, "LC-ωPBE-D3(BJ)": -58.1, "ωB97M-V in C-PCM": -115.7}, {"member": "Hf(OH)₃–OHf(OH)₃", "ωB97M-V": -98.3, "PBE0-D3(BJ)": -73.8, "r²SCAN-D4": -92.3, "LC-ωPBE-D3(BJ)": -88.7, "ωB97M-V in C-PCM": -149.0}], "agreement": {"margin": 4.0, "all methods": {"on_each_member's_sign": {"agree": 6, "disagree": 0}, "on_each_pair's_order": {"agree": 13, "disagree": 2}}, "PBE0-D3(BJ) against ωB97M-V": {"on_each_member's_sign": {"agree": 6, "disagree": 0}, "on_each_pair's_order": {"agree": 14, "disagree": 0, "too_close_to_tell": 1}, "mean_difference": 12.0, "mean_absolute_difference_as_percent_of_the_mean_size": 24.2, "mean_absolute_difference_in_changes_between_members_as_percent_of_their_mean_size": 21.7}, "r²SCAN-D4 against ωB97M-V": {"on_each_member's_sign": {"agree": 6, "disagree": 0}, "on_each_pair's_order": {"agree": 14, "disagree": 1}, "mean_difference": -5.75, "mean_absolute_difference_as_percent_of_the_mean_size": 15.8, "mean_absolute_difference_in_changes_between_members_as_percent_of_their_mean_size": 14.4}, "LC-ωPBE-D3(BJ) against ωB97M-V": {"on_each_member's_sign": {"agree": 6, "disagree": 0}, "on_each_pair's_order": {"agree": 15, "disagree": 0}, "mean_difference": 9.18, "mean_absolute_difference_as_percent_of_the_mean_size": 15.8, "mean_absolute_difference_in_changes_between_members_as_percent_of_their_mean_size": 1.2}, "ωB97M-V in C-PCM against ωB97M-V": {"on_each_member's_sign": {"agree": 6, "disagree": 0}, "on_each_pair's_order": {"agree": 14, "disagree": 1}, "mean_difference": -26.6, "mean_absolute_difference_as_percent_of_the_mean_size": 45.8, "mean_absolute_difference_in_changes_between_members_as_percent_of_their_mean_size": 27.1}}}]}